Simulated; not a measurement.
{"material": "P6₃/mmc V₂AlC(0001) on Pnnm RuSb₂(010)", "family": "metals on semiconductors and insulators", "design": {"substrate": "RuSb2", "film": "V2AlC", "fit": 1}, "method": "One abrupt interface between two stoichiometric slabs in vacuum, at 0 K, with the film strained to the substrate. Each crystal was relaxed beforehand in r²SCAN+rVV10 in VASP. The learned potential PET-MAD ranked its faces and endings, and with D3 chose the arrangement, and but for a ferromagnet set the film's thinning and inner displacements and each slab's far face, which DFT holds as they are. r²SCAN+rVV10 in our DFT code (PAW, 480 eV, dipole correction) relaxed up to 6 Å on each side of the interface, and the same atoms of each slab alone, for up to three pairs of endings. The values are those of the pair with the highest work of separation less what its two cuts cost in the potential. Band edges are those of the unstrained bulk crystals in HSE06, plus any spin–orbit shift from r²SCAN in VASP, lined up by the atoms' potentials in each slab's middle, and followed to the interface along any field there.", "check_against_measurements": {"summary": "The barriers were compared with published measurements on 249 pairs, whatever face was measured and with a pair's two barriers related by its measured gap, and were 0.45 eV off for electrons and 0.53 for holes (root mean square), with the largest misses on wide gaps. Their differences between two substrates under one metal beat predicting none, though for electrons only narrowly without the gaps of over 5 eV, but those between two metals on one substrate didn't: they were 0.44 eV off against 0.38, though 70% of those measured at 0.2 eV or more had the right sign. The works were compared with those of 62 pairs, mostly from liquid drops on ceramics or glass and then raised by 28% (the median by which the solid metals' calculated surface energies exceed their liquids' measured surface tensions), and were 0.76 J/m² too high on average, most of all on nitrides, SiC and diamond, and their differences were worse than predicting none (1.04 against 0.54 J/m²). The dipole is unchecked. Where two metals' barriers were calculated to differ by 0.65 eV or more, the measured difference was typically a third of that, so a ranking of metals is the calculation's, and may not hold in real contacts. The 25 electron barriers that were calculated at 0.6 eV or less, with 1.5 eV or more for holes, were 0.5 eV too low on average. About a fifth of the library was added after this comparison: most of its magnets, ordered alloys and semimetals, every crystal of over 24 atoms, and those with Pr, Nd or a noble gas. Eleven electron barriers with those metals, seven of them Cr's, were then 0.77 eV off, or 0.43 without Cr on BN, which was 2.2 eV too low. Three more were stopped unfinished.", "properties": {"electron barrier": {"bar": "missed, with an error in a change of substrate of 0.63 eV, against a bar of 0.40 and 1.31 for predicting no change", "least_change_taken_as_resolved": "0.65 eV"}, "hole barrier": {"bar": "missed, with an error in a change of substrate of 0.80 eV, against a bar of 0.40 and 1.71 for predicting no change", "least_change_taken_as_resolved": "0.8 eV"}}, "failed": {"a barrier's change between two metals on one substrate": "an error of 0.44 eV, against a bar of 0.40 and 0.38 for predicting no change", "work of separation": "an error in a change of 1.04 J/m², against a bar of 0.45 and 0.54 for predicting no change"}}, "known_limit": "Against measurements of liquid metals on crystals with a gap, this method's works of separation did worse than predicting no change. They are those of ideal, clean faces, and can be many times the measured ones, above all on diamond, SiC and nitrides.", "warnings": ["Nothing tests whether the two crystals would react, or whether this interface could be grown. Other faces, endings or oxygen contents can give very different values."], "caution": "Some of these results are doubtful; see the notes after them.", "substrate": {"formula": "RuSb2", "space_group": "Pnnm", "lattice_lengths_A": [5.96, 6.696, 3.201], "face": "(010)", "cells_in_the_ending": 1, "outer_planes_before_relaxing": "Sb, Ru at 0.9 Å, Sb at 1.9 Å", "hse06_gap_eV": 0.52, "spin_orbit_coupling_included": true, "bare_ionisation_energy_eV": 5.33, "bare_electron_affinity_eV": 4.8}, "film": {"formula": "V2AlC", "space_group": "P6_3/mmc", "lattice_lengths_A": [2.88, 2.88, 13.097], "face": "(0001)", "cells_in_the_ending": 1, "outer_planes_before_relaxing": "V, C at 1.1 Å, V at 2.3 Å", "bare_work_function_eV": 4.88}, "fit": "8 cells of V₂AlC(0001) on 3 of RuSb₂(010), with [11-20] along [100], in 57.2 Å² and 127 atoms; the film is strained by +3.5% and −3.7% in the plane and +0.2% along its normal", "values": {"electron_barrier_eV": -0.13, "hole_barrier_eV": 0.65, "work_of_separation_J_per_m2": 2.91, "shortest_distance_across_A": 2.46, "interface_dipole_eV": 0.21}, "standard_errors": {"electron_barrier_eV": 0.2, "hole_barrier_eV": 0.2}, "definitions": {"electron_barrier_eV": "The substrate's conduction edge less the Fermi level.", "hole_barrier_eV": "The Fermi level less the substrate's valence edge.", "work_of_separation_J_per_m2": "The energy to part the interface into two relaxed slabs, with the film still strained.", "shortest_distance_across_A": "The shortest distance between an atom of the substrate and one of the film.", "interface_dipole_eV": "How far joining raises the film's levels against the substrate's, from where a common vacuum level puts them.", "standard_errors": "Rough allowances for tied endings, a field in a slab or charge in r²SCAN's bands. They aren't statistical, and leave out the method's own error."}, "search": ["the learned potential PET-MAD, with D3's dispersion, relaxed 32 placings of 2 pairs of endings, and has a work of separation of 3.47 J/m² for this one", "RuSb₂ ends, before relaxing and in one cell of its face, in Sb, Ru at 0.9 Å, Sb at 1.9 Å", "V₂AlC ends, before relaxing and in one cell of its face, in V, C at 1.1 Å, V at 2.3 Å"], "other_endings": [], "bonding": "shortest distance across 2.46 Å (V–Ru, the film's atom first); contacts within 1.17 times their covalent radii and 0.7 Å of both atoms' shortest: V–Ru 12.2 per nm² at 2.46–3.30 Å, V–Sb 15.7 per nm² at 2.52–3.14 Å", "structure": {"cell_A": [[0.0, 5.96, 0.0], [-9.604, 0.0, 0.0], [0.0, 0.0, 48.0]], "symbols": "Sb Ru Sb Sb Ru Sb Sb Ru Sb Sb Ru Sb Sb Ru Sb Sb Ru Sb Sb Ru Sb Sb Ru Sb Sb Ru Sb Sb Ru Sb Sb Ru Sb Sb Ru Sb Sb Ru Sb Sb Ru Sb Sb Ru Sb Sb Ru Sb Sb Ru Sb Sb Ru Sb Sb Ru Sb Sb Ru Sb Sb Ru Sb Al V C V Al V C V Al V C V Al V C V Al V C V Al V C V Al V C V Al V C V Al V C V Al V C V Al V C V Al V C V Al V C V Al V C V Al V C V Al V C V", "substrate_atoms": 63, "positions_from_the_learned_potential_A": [[-4.8, 4.1, 6.59], [-6.4, 5.88, 7.72], [-4.8, 1.88, 8.5], [-6.4, 4.86, 10.03], [-4.8, 2.97, 10.94], [-6.4, 1.08, 11.89], [-4.8, 4.06, 13.35], [-6.4, 0.0, 14.29], [-4.8, 1.9, 15.24], [-6.4, 4.87, 16.7], [-4.8, 2.98, 17.64], [-6.4, 1.08, 18.59], [-4.8, 4.06, 20.04], [-6.4, 0.0, 20.99], [-4.8, 1.9, 21.94], [-6.4, 4.87, 23.39], [-4.81, 3.0, 24.4], [-6.42, 1.07, 25.3], [-4.82, 4.24, 26.85], [-6.68, 5.92, 27.94], [-4.74, 1.68, 28.24], [-1.6, 4.1, 6.59], [-3.2, 5.88, 7.72], [-1.6, 1.88, 8.5], [-3.2, 4.86, 10.03], [-1.6, 2.97, 10.94], [-3.2, 1.08, 11.89], [-1.6, 4.06, 13.35], [-3.2, 0.0, 14.29], [-1.6, 1.9, 15.24], [-3.2, 4.87, 16.7], [-1.6, 2.98, 17.64], [-3.2, 1.08, 18.59], [-1.6, 4.06, 20.04], [-3.2, 0.0, 20.99], [-1.6, 1.9, 21.94], [-3.2, 4.87, 23.39], [-1.6, 2.99, 24.32], [-3.19, 1.05, 25.28], [-1.5, 4.22, 26.6], [-2.98, 5.79, 27.92], [-1.71, 2.03, 28.25], [-8.0, 4.1, 6.59], [-9.6, 5.88, 7.72], [-8.0, 1.88, 8.5], [-0.0, 4.86, 10.03], [-8.01, 2.97, 10.94], [0.0, 1.08, 11.89], [-8.0, 4.06, 13.35], [0.0, 0.0, 14.29], [-8.0, 1.9, 15.24], [0.0, 4.87, 16.7], [-8.0, 2.98, 17.64], [0.0, 1.08, 18.59], [-8.0, 4.06, 20.04], [0.0, 0.0, 20.99], [-8.0, 1.9, 21.94], [0.0, 4.87, 23.39], [-8.01, 3.0, 24.33], [-0.0, 1.09, 25.27], [-8.07, 4.29, 26.57], [-9.55, 0.07, 27.99], [-8.02, 2.18, 28.34], [-4.69, 0.91, 41.41], [-5.47, 2.39, 39.21], [-6.26, 0.9, 38.09], [-4.65, 0.9, 36.95], [-5.42, 2.39, 34.8], [-4.64, 0.88, 32.65], [-6.25, 0.87, 31.53], [-5.53, 2.39, 30.54], [-2.29, 5.38, 41.41], [-3.07, 0.9, 39.21], [-3.86, 5.37, 38.09], [-2.25, 5.37, 36.95], [-3.02, 0.9, 34.8], [-2.24, 5.36, 32.62], [-3.86, 5.37, 31.48], [-3.09, 0.92, 30.42], [-4.69, 3.89, 41.41], [-5.47, 5.37, 39.21], [-6.26, 3.88, 38.09], [-4.65, 3.88, 36.95], [-5.42, 5.37, 34.8], [-4.65, 3.92, 32.62], [-6.28, 3.94, 31.48], [-5.46, 5.41, 30.26], [-2.29, 2.4, 41.41], [-3.07, 3.88, 39.21], [-3.86, 2.39, 38.09], [-2.25, 2.39, 36.95], [-3.02, 3.88, 34.8], [-2.26, 2.41, 32.63], [-3.87, 2.42, 31.52], [-3.08, 3.92, 30.34], [-9.49, 0.91, 41.41], [-0.67, 2.39, 39.21], [-1.46, 0.9, 38.09], [-9.45, 0.9, 36.95], [-0.62, 2.39, 34.8], [-9.47, 0.87, 32.67], [-1.46, 0.9, 31.51], [-0.59, 2.36, 30.5], [-7.09, 5.38, 41.41], [-7.87, 0.9, 39.21], [-8.66, 5.37, 38.09], [-7.05, 5.37, 36.95], [-7.82, 0.9, 34.8], [-7.04, 5.36, 32.64], [-8.71, 5.35, 31.53], [-7.89, 0.82, 30.5], [-9.49, 3.89, 41.41], [-0.67, 5.37, 39.21], [-1.46, 3.88, 38.09], [-9.45, 3.88, 36.95], [-0.62, 5.37, 34.8], [-9.47, 3.89, 32.64], [-1.48, 3.87, 31.45], [-0.73, 5.38, 30.28], [-7.09, 2.4, 41.41], [-7.87, 3.88, 39.21], [-8.66, 2.39, 38.09], [-7.05, 2.39, 36.95], [-7.82, 3.88, 34.8], [-7.05, 2.41, 32.67], [-8.63, 2.39, 31.59], [-7.89, 3.95, 30.37]], "relaxed_positions_A": [[-4.8, 4.1, 6.59], [-6.4, 5.88, 7.72], [-4.8, 1.88, 8.5], [-6.4, 4.86, 10.03], [-4.8, 2.97, 10.94], [-6.4, 1.08, 11.89], [-4.8, 4.06, 13.35], [-6.4, 0.0, 14.29], [-4.8, 1.9, 15.24], [-6.4, 4.87, 16.7], [-4.8, 2.98, 17.64], [-6.4, 1.08, 18.59], [-4.8, 4.06, 20.04], [-6.4, 0.0, 20.99], [-4.8, 1.9, 21.94], [-6.4, 4.87, 23.39], [-4.81, 3.0, 24.39], [-6.43, 1.08, 25.31], [-4.84, 4.24, 26.87], [-6.71, 5.9, 28.05], [-4.77, 1.71, 28.25], [-1.6, 4.1, 6.59], [-3.2, 5.88, 7.72], [-1.6, 1.88, 8.5], [-3.2, 4.86, 10.03], [-1.6, 2.97, 10.94], [-3.2, 1.08, 11.89], [-1.6, 4.06, 13.35], [-3.2, 0.0, 14.29], [-1.6, 1.9, 15.24], [-3.2, 4.87, 16.7], [-1.6, 2.98, 17.64], [-3.2, 1.08, 18.59], [-1.6, 4.06, 20.04], [-3.2, 0.0, 20.99], [-1.6, 1.9, 21.94], [-3.2, 4.87, 23.39], [-1.61, 2.99, 24.33], [-3.19, 1.06, 25.29], [-1.54, 4.24, 26.6], [-2.99, 5.82, 27.93], [-1.73, 2.09, 28.29], [-8.0, 4.1, 6.59], [-9.6, 5.88, 7.72], [-8.0, 1.88, 8.5], [-0.0, 4.86, 10.03], [-8.01, 2.97, 10.94], [0.0, 1.08, 11.89], [-8.0, 4.06, 13.35], [0.0, 0.0, 14.29], [-8.0, 1.9, 15.24], [0.0, 4.87, 16.7], [-8.0, 2.98, 17.64], [0.0, 1.08, 18.59], [-8.0, 4.06, 20.04], [0.0, 0.0, 20.99], [-8.0, 1.9, 21.94], [0.0, 4.87, 23.39], [-8.0, 3.0, 24.33], [-0.0, 1.1, 25.28], [-8.06, 4.3, 26.59], [-9.58, 0.05, 28.02], [-8.07, 2.18, 28.36], [-4.63, 0.86, 41.43], [-5.41, 2.35, 39.23], [-6.2, 0.86, 38.11], [-4.58, 0.86, 36.97], [-5.35, 2.35, 34.82], [-4.6, 0.84, 32.67], [-6.22, 0.83, 31.54], [-5.52, 2.37, 30.55], [-2.23, 5.33, 41.43], [-3.01, 0.86, 39.23], [-3.8, 5.33, 38.11], [-2.18, 5.33, 36.97], [-2.95, 0.86, 34.82], [-2.19, 5.31, 32.62], [-3.82, 5.33, 31.51], [-3.09, 0.86, 30.41], [-4.63, 3.84, 41.43], [-5.41, 5.33, 39.23], [-6.2, 3.84, 38.11], [-4.58, 3.84, 36.97], [-5.35, 5.33, 34.82], [-4.6, 3.87, 32.65], [-6.23, 3.9, 31.51], [-5.41, 5.36, 30.28], [-2.23, 2.35, 41.43], [-3.01, 3.84, 39.23], [-3.8, 2.35, 38.11], [-2.18, 2.35, 36.97], [-2.95, 3.84, 34.82], [-2.22, 2.35, 32.65], [-3.84, 2.36, 31.54], [-3.07, 3.85, 30.38], [-9.43, 0.86, 41.43], [-0.6, 2.35, 39.23], [-1.39, 0.86, 38.11], [-9.38, 0.86, 36.97], [-0.55, 2.35, 34.82], [-9.43, 0.83, 32.68], [-1.43, 0.85, 31.5], [-0.53, 2.31, 30.5], [-7.03, 5.33, 41.43], [-7.81, 0.86, 39.23], [-8.6, 5.33, 38.11], [-6.98, 5.33, 36.97], [-7.76, 0.86, 34.82], [-6.99, 5.32, 32.66], [-8.67, 5.31, 31.54], [-7.87, 0.78, 30.5], [-9.43, 3.84, 41.43], [-0.6, 5.33, 39.23], [-1.39, 3.84, 38.11], [-9.38, 3.84, 36.97], [-0.55, 5.33, 34.82], [-9.43, 3.84, 32.66], [-1.43, 3.8, 31.47], [-0.7, 5.33, 30.28], [-7.03, 2.35, 41.43], [-7.81, 3.84, 39.23], [-8.6, 2.35, 38.11], [-6.98, 2.35, 36.97], [-7.76, 3.84, 34.82], [-7.0, 2.36, 32.7], [-8.58, 2.34, 31.61], [-7.86, 3.9, 30.42]], "largest_force_eV_per_A": 0.076}, "notes_on_the_results": {"warnings": ["Alone, the slab of RuSb₂ has states deep in its gap, as a face that isn't fully reconstructed does. Its bare levels, the dipole and the work may therefore be far from a real surface's.", "The Fermi level has reached r²SCAN's own conduction band, whose carriers hold it back, so the barriers are less sure. The edges are read just behind the relaxed atoms.", "A negative barrier's size isn't reliable, since the edges were corrected after the charge had settled, and the k-mesh misses the band's extremum. It means that there is little or no barrier, and that the other is about the gap."]}, "run_times": ["structure search with the learned potential PET-MAD and D3 (127 atoms): 178 s on 16 vCPUs (Intel Xeon).", "r²SCAN+rVV10 potentials and edges of a bulk crystal in our DFT code (6 atoms): 5 s on 16 vCPUs (AMD EPYC).", "HSE06 band edges of a bulk crystal in our DFT code (6 atoms): 38 s on 16 vCPUs (Intel Xeon).", "r²SCAN+rVV10 relaxation of a slab in our DFT code, 3 runs (63 to 127 atoms): 30 to 433 s each on 16 vCPUs (AMD EPYC).", "r²SCAN+rVV10 single point of a slab in our DFT code, 3 runs (63 to 127 atoms): 16 to 274 s each on 16 vCPUs (AMD EPYC)."]}